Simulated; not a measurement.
{"property": "migration barrier, by several methods", "host": "AlAs", "host_structure": "zinc-blende", "defect": "interstitial Mn", "charge": 2, "unpaired_electrons": 5, "definition": "The highest point of the lowest path that was found on which the guest can travel without end in at least one direction, counted from the defect's lowest form (a form is a relaxed local minimum), at a fixed charge and spin. As for diffusion in equilibrium, the path needn't pass through that form, though a guest that starts there has to get out of it first. The guest may take a host atom's site while that atom stays beside it (within 3.3 Å for the lowest form, unless the path has a lower one, and about 4.7 Å on the way, or 0.3 Å more in the larger cell). It leaves out the energy to form the defect, and any trapping at others. That path is r²SCAN's, for travel in all three dimensions. A rough first look in r²SCAN tried the charges +3, +2, +1 and 0, and set aside +3, for which it had no lowest form that held its carriers. This one was taken as the lowest of the rest over part of the gap. It needn't be the stable one at a given Fermi level.", "in_every_method": "The structures are r²SCAN's, in fixed supercells on the host's r²SCAN lattice, and the other methods' values are at those. A method shares the doubts of those that it builds on. There is no zero-point, thermal or spin–orbit term, and the two functionals have no added dispersion term. The number of unpaired electrons is held. A charged cell has a uniform background, and no correction, which would nearly cancel in a barrier.", "check_against_measurements": "The measured barriers were of guests and vacancies, mostly in silicon, all under 2.1 eV, and none of a halogen. RPA+ and CCSD(T) came no nearer than r²SCAN. The search can miss a lower form or path, which no later method would mend, and a measured barrier can include trapping or be along a harder direction.", "methods": [{"method": "r²SCAN", "program": "dft", "how": "Plane-wave PAW DFT, on the host's r²SCAN lattice, with the supercell fixed and all atoms free. Forms were relaxed from many starts and joined by climbing-image elastic bands, in r²SCAN at 420 eV, in 64 sites with 2×2×2 k-points. The search then went on from its low forms and hops in 216 sites with one mean-value k-point. In all it took 45 relaxations and 10 bands in r²SCAN. r²SCAN's barrier is from single points on the deciding structures, at 520 eV with 2×2×2 k-points. Those runs were made earlier, and aren't among the times below.", "known_error": "It missed 20 measured barriers in covalent semiconductors by 0.11 eV on average (at worst 0.75 too low).", "barrier_eV": 0.9}, {"method": "HSE06", "program": "dft", "how": "r²SCAN's value, plus the change from r²SCAN to HSE06 in self-consistent single points, in 64 sites at 520 eV with 2×2×2 k-points.", "known_error": "It missed 20 measured barriers in covalent semiconductors by 0.14 eV on average (at worst 0.76 too low).", "barrier_eV": 0.93}, {"method": "RPA+ on r²SCAN's orbitals", "program": "dft", "how": "r²SCAN's value, plus the change from r²SCAN to exact exchange with random-phase correlation and a local short-range correction, evaluated once on r²SCAN's orbitals. That is for the whole cell of 64 sites at 500 eV, without the cores' correlation, at the one k-point (½, ½, 0).", "known_error": "It missed 19 measured barriers in covalent semiconductors by 0.11 eV on average (at worst 0.78 too low). Another k-point moved its change by up to 0.24 eV in a test with a small gap, and by 0.03 or less in four others.", "barrier_eV": 0.94, "each_run_with_its_scf": ["25.5 minutes on 32 vCPUs, with 23 GiB", "25.4 minutes on 32 vCPUs, with 23 GiB"]}, {"method": "RPA+ on HSE06's orbitals", "program": "dft", "how": "HSE06's value, plus the change from HSE06 to exact exchange with random-phase correlation and a local short-range correction, evaluated once on HSE06's orbitals. That is for the whole cell of 64 sites at 500 eV, without the cores' correlation, at the one k-point (½, ½, 0).", "known_error": "It missed 20 measured barriers in covalent semiconductors by 0.11 eV on average (at worst 0.77 too low). Other k-points moved its change by up to 0.05 eV in five hops in Si and Ge.", "barrier_eV": 0.95, "each_run_with_its_scf": ["29.5 minutes on 32 vCPUs, with 36 GiB", "30.0 minutes on 32 vCPUs, with 36 GiB"]}, {"method": "CCSD(T) embedded in RPA+", "program": "dft", "how": "The value in RPA+ on HSE06's orbitals, plus the change when coupled cluster with singles, doubles and perturbative triples replaces it for a region around the defect, in the same cell and at the same k-point. It keeps about 8 to 11 virtual natural orbitals for each occupied one, with an MP2 correction for more. The rest of the crystal stays in RPA+.", "known_error": "It missed 20 measured barriers in covalent semiconductors by 0.11 eV on average (at worst 0.73 too low). A larger region or more virtual orbitals moved it by up to 0.03 eV in five simple closed-shell hops.", "why_null": "It wasn't run, since a region of whole shells, with all the nearest neighbours of the atoms that change, would have over about 33 occupied orbitals, the limit that was set for these machines' memory.", "barrier_eV": null}], "structures": {"about": "r²SCAN's places in the smaller cell, in Å, of the atoms near the change, at the minimum and then at the saddle, where like atoms are paired by nearness. The saddle needn't lie beside the minimum, so the arrows needn't show a single hop, and an atom's periodic image may be nearer to the guest than the place that is shown.", "unit_cell_ang": [[5.678, 0.0, 0.0], [0.0, 5.678, 0.0], [0.0, 0.0, 5.678]], "supercell_ang": [[0.0, -11.356, 0.0], [-11.356, 0.0, 0.0], [0.0, 0.0, -11.356]], "atoms": ["Mn 0.00 0.00 0.00 → -0.73 0.73 0.73", "As -1.45 1.44 -1.45 → -1.45 1.45 -1.50", "As -1.44 -1.44 1.45 → -1.45 -1.50 1.44", "As 1.45 1.45 1.44 → 1.49 1.45 1.44", "As 1.44 -1.45 -1.45 → 1.40 -1.40 -1.41", "Al 0.00 0.00 2.94 → 0.08 -0.08 3.06", "Al -2.94 0.00 0.00 → -3.06 -0.08 -0.08", "Al 0.00 2.94 0.00 → 0.08 3.06 -0.08", "Al 2.94 0.00 0.00 → 2.88 -0.02 -0.02", "Al 0.00 -2.94 0.00 → 0.02 -2.88 -0.02", "Al 0.00 0.00 -2.94 → 0.02 -0.02 -2.88"]}, "run_times": ["r²SCAN single point, in the DFT code, 2 runs (65 atoms): 44 to 52 s each on 16 vCPUs (AMD EPYC).", "HSE06 single point, in the DFT code, 2 runs (65 atoms): 266 to 305 s each on 16 vCPUs (AMD EPYC).", "RPA+ single point on r²SCAN's orbitals, in the DFT code, 2 runs (65 atoms): 1,525 to 1,533 s each on 32 vCPUs (AMD EPYC).", "RPA+ single point on HSE06's orbitals, in the DFT code, 2 runs (65 atoms): 1,771 to 1,799 s each on 32 vCPUs (AMD EPYC)."]}